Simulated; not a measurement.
{"material": "Fm-3m Pt(100) on C222₁ BaNb₂O₆(021)", "family": "metals on semiconductors and insulators", "design": {"substrate": "BaNb2O6", "film": "Pt", "fit": 1}, "method": "One abrupt interface between two stoichiometric slabs in vacuum, at 0 K, with the film strained to the substrate. Indices are on the axes of each space group's standard setting. Each crystal was relaxed beforehand in r²SCAN+rVV10 in VASP. The learned potential PET-MAD ranked its faces and endings, and with D3 chose the arrangement, and but for magnetic metals and some other magnets set the film's thinning and inner displacements and each slab's far face, which DFT holds as they are. r²SCAN+rVV10 in our DFT code (PAW, 480 eV, dipole correction) relaxed up to 6 Å on each side of the interface, and the same atoms of each slab alone, for up to three pairs of endings. The values are those of the pair with the highest work of separation less the cost of its two cuts, which is the potential's less what the bare slabs gain in DFT. Band edges are those of the unstrained bulk crystals in HSE06, plus any spin–orbit shift from r²SCAN in VASP, lined up by the atoms' potentials in each slab's middle, and followed to the interface along any field there.", "check_against_measurements": {"summary": "The barriers were compared with published measurements on 249 pairs, whatever face was measured and with a pair's two barriers related by its measured gap, and were 0.45 eV off for electrons and 0.53 for holes (root mean square), with the largest misses on wide gaps. Their differences between two substrates under one metal beat predicting none, though for electrons only narrowly without the gaps of over 5 eV, but those between two metals on one substrate didn't: they were 0.44 eV off against 0.38, though 70% of those measured at 0.2 eV or more had the right sign. The works were compared with those of 62 pairs, mostly from liquid drops on ceramics or glass and then raised by 28% (the median by which the solid metals' calculated surface energies exceed their liquids' measured surface tensions), and were 0.76 J/m² too high on average, most of all on nitrides, SiC and diamond, and their differences were worse than predicting none (1.04 against 0.54 J/m²). The dipole is unchecked. Where two metals' barriers were calculated to differ by 0.65 eV or more, the measured difference was typically a third of that, so a ranking of metals is the calculation's, and may not hold in real contacts. The 25 electron barriers that were calculated at 0.6 eV or less, with 1.5 eV or more for holes, were 0.5 eV too low on average. About a fifth of the library was added after this comparison: most of its magnets, ordered alloys and semimetals, every crystal of over 24 atoms, and those with Pr, Nd or a noble gas. Eleven electron barriers with those metals, seven of them Cr's, were then 0.77 eV off, or 0.43 without Cr on BN, which was 2.2 eV too low. Three more were stopped unfinished.", "properties": {"electron barrier": {"bar": "missed, with an error in a change of substrate of 0.63 eV, against a bar of 0.40 and 1.31 for predicting no change", "least_change_taken_as_resolved": "0.65 eV"}, "hole barrier": {"bar": "missed, with an error in a change of substrate of 0.80 eV, against a bar of 0.40 and 1.71 for predicting no change", "least_change_taken_as_resolved": "0.8 eV"}}, "failed": {"a barrier's change between two metals on one substrate": "an error of 0.44 eV, against a bar of 0.40 and 0.38 for predicting no change", "work of separation": "an error in a change of 1.04 J/m², against a bar of 0.45 and 0.54 for predicting no change"}}, "known_limit": "Against measurements of liquid metals on crystals with a gap, this method's works of separation did worse than predicting no change. They are those of ideal, clean faces, and can be many times the measured ones, above all on diamond, SiC and nitrides.", "warnings": ["Only those faces of BaNb₂O₆ that have small cells were tried, so it may have one of lower energy.", "Nothing tests how far the two crystals would react in time, or whether this interface could be grown. Other faces, endings or oxygen contents can give very different values."], "caution": "Some of these results are doubtful; see the notes after them.", "substrate": {"formula": "BaNb2O6", "space_group": "C222_1", "lattice_lengths_A": [7.748, 12.237, 10.291], "face": "(021)", "cells_in_the_ending": 1, "outer_planes_before_relaxing": "BaO₃, Ba at 0.6 Å, Nb₂O₅ at 1.5 Å, Nb₂ at 1.9 Å (the cut goes through a plane of Ba₂O₆, and leaves it partly filled, with BaO₃)", "on_the_relaxed_bare_face": "each element's outermost atom lies at a depth of 0.0 Å for O, 0.5 Å for Ba and 1.6 Å for Nb", "hse06_gap_eV": 4.34, "r2scan_rvv10_gap_without_spin_orbit_coupling_eV": 3.36, "spin_orbit_coupling_included": true, "bare_ionisation_energy_eV": 7.12, "bare_electron_affinity_eV": 2.78}, "film": {"formula": "Pt", "space_group": "Fm-3m", "lattice_lengths_A": [3.935, 3.935, 3.935], "face": "(100)", "cells_in_the_ending": 1, "outer_planes_before_relaxing": "Pt, Pt at 2.0 Å", "note": "The lattice lengths are the unstrained crystal's, and the bare levels the strained film's.", "bare_work_function_eV": 5.8}, "fit": "12 cells of Pt(100) on 1 of BaNb₂O₆(021), with [001] along [100], in 92.8 Å² and 216 atoms; the film is strained by +1.4% and −1.6% in the plane and +0.3% along its normal", "values": {"electron_barrier_eV": 0.86, "hole_barrier_eV": 3.48, "work_of_separation_J_per_m2": 0.83, "shortest_distance_across_A": 2.05, "interface_dipole_eV": 2.17}, "standard_errors": {}, "definitions": {"electron_barrier_eV": "The substrate's conduction edge less the Fermi level.", "hole_barrier_eV": "The Fermi level less the substrate's valence edge.", "work_of_separation_J_per_m2": "The energy to part the interface into two relaxed slabs, with the film still strained.", "shortest_distance_across_A": "The shortest distance between an atom of the substrate and one of the film.", "interface_dipole_eV": "How far joining raises the film's levels against the substrate's, from where a common vacuum level puts them."}, "search": ["the learned potential PET-MAD, with D3's dispersion, relaxed 32 placings, and has a work of separation of 0.83 J/m² for this one", "BaNb₂O₆ ends, before relaxing and in one cell of its face, in BaO₃, Ba at 0.6 Å, Nb₂O₅ at 1.5 Å, Nb₂ at 1.9 Å (the cut goes through a plane of Ba₂O₆, and leaves it partly filled, with BaO₃)"], "other_endings": [], "bonding": "shortest distance across 2.05 Å (Pt–O, the film's atom first); contacts within 1.17 times their covalent radii and 0.7 Å of both atoms' shortest: Pt–O 3.2 per nm² at 2.05–2.07 Å, Pt–Ba 4.3 per nm² at 2.90–3.34 Å", "structure": {"cell_A": [[7.748, 0.0, 0.0], [-3.874, 11.973, 0.0], [0.0, 0.0, 46.08]], "symbols": "O Ba O O Ba O Nb O O Nb O O Nb Nb O O O O O O O O Nb Nb O O Nb O O Nb O Ba O O Ba O O Ba O O Ba O Nb O O Nb O O Nb Nb O O O O O O O O Nb Nb O O Nb O O Nb O Ba O O Ba O O Ba O O Ba O Nb O O Nb O O Nb Nb O O O O O O O O Nb Nb O O Nb O O Nb O Ba O O Ba O O Ba O O Ba O Nb O O Nb O O Nb Nb O O O O O O O O Nb Nb O O Nb O O Nb O Ba O O Ba O Pt Pt Pt Pt Pt Pt Pt Pt Pt Pt Pt Pt Pt Pt Pt Pt Pt Pt Pt Pt Pt Pt Pt Pt Pt Pt Pt Pt Pt Pt Pt Pt Pt Pt Pt Pt Pt Pt Pt Pt Pt Pt Pt Pt Pt Pt Pt Pt Pt Pt Pt Pt Pt Pt Pt Pt Pt Pt Pt Pt Pt Pt Pt Pt Pt Pt Pt Pt Pt Pt Pt Pt", "substrate_atoms": 144, "positions_from_the_learned_potential_A": [[5.54, 0.83, 6.52], [3.91, 8.93, 6.96], [2.1, 7.1, 6.82], [-2.1, 6.92, 6.73], [3.98, 2.82, 7.46], [-3.7, 11.83, 7.71], [1.88, 6.39, 8.44], [-1.73, 10.06, 8.26], [-0.01, 6.03, 8.47], [-1.94, 6.27, 8.37], [3.92, 6.63, 8.79], [1.82, 10.15, 8.12], [1.92, 0.05, 8.64], [6.02, 0.12, 8.06], [6.1, 1.84, 9.02], [1.6, 1.94, 8.94], [3.72, 0.36, 8.33], [2.3, 4.54, 8.83], [5.49, 4.42, 8.73], [3.92, 9.24, 9.69], [1.68, 7.6, 9.94], [-1.62, 7.48, 9.97], [-1.95, 9.36, 10.05], [1.86, 9.67, 10.06], [-2.11, 11.52, 10.41], [3.87, 2.82, 10.29], [6.01, 3.24, 10.31], [0.01, 3.8, 10.37], [2.16, 11.52, 10.28], [2.04, 3.26, 10.33], [0.01, 9.77, 10.46], [3.85, 6.77, 11.49], [6.07, 2.05, 11.88], [1.71, 2.06, 11.87], [3.93, 0.36, 11.95], [-2.39, 9.37, 11.93], [2.42, 9.41, 11.94], [0.0, 6.32, 11.94], [5.56, 4.56, 11.85], [2.2, 4.58, 11.88], [-0.0, 0.07, 12.45], [-0.0, 8.93, 13.33], [5.94, 3.41, 13.43], [2.19, 7.16, 13.44], [3.88, 2.87, 13.45], [2.09, 3.34, 13.46], [-0.01, 3.86, 13.46], [-2.19, 7.15, 13.47], [1.79, 9.16, 13.74], [-2.06, 9.17, 13.81], [-1.65, 11.09, 14.05], [1.65, 11.1, 14.05], [3.88, 9.41, 14.19], [6.25, 1.83, 14.53], [1.46, 1.83, 14.53], [0.01, 6.22, 14.87], [5.52, 4.54, 15.01], [2.23, 4.54, 15.01], [1.81, 6.47, 15.25], [-2.09, 6.48, 15.32], [1.68, 8.48, 15.59], [3.87, 11.77, 15.6], [2.09, 0.32, 15.6], [3.88, 0.79, 15.6], [-1.69, 8.47, 15.62], [5.94, 0.26, 15.63], [3.87, 6.7, 15.73], [0.0, 3.59, 16.6], [-1.68, 10.99, 17.08], [1.69, 10.97, 17.1], [3.87, 9.27, 17.13], [1.5, 6.25, 17.16], [-1.46, 6.25, 17.16], [3.87, 3.24, 17.19], [1.69, 1.54, 17.21], [6.06, 1.52, 17.24], [0.0, 8.92, 17.71], [3.87, 5.81, 18.59], [2.06, 0.28, 18.69], [6.06, 4.04, 18.7], [3.88, 11.72, 18.71], [5.96, 0.21, 18.71], [3.87, 0.73, 18.72], [1.68, 4.02, 18.72], [5.66, 6.03, 19.0], [1.81, 6.04, 19.07], [2.23, 7.97, 19.3], [-2.23, 7.97, 19.31], [0.01, 6.28, 19.45], [-1.5, 10.68, 19.79], [1.46, 10.68, 19.79], [3.88, 3.1, 20.12], [1.65, 1.41, 20.27], [6.1, 1.41, 20.27], [5.69, 3.34, 20.51], [1.79, 3.35, 20.58], [5.56, 5.36, 20.85], [-0.01, 8.65, 20.86], [2.09, 9.17, 20.86], [3.88, 9.63, 20.86], [2.19, 5.34, 20.88], [-1.81, 9.1, 20.89], [-0.0, 3.57, 20.99], [3.87, 0.46, 21.86], [2.19, 7.95, 22.42], [-2.18, 7.9, 22.45], [-0.01, 6.18, 22.33], [5.36, 3.14, 22.39], [2.43, 3.13, 22.4], [-0.02, 0.18, 22.34], [1.69, 10.47, 22.46], [-1.68, 10.41, 22.49], [3.89, 5.76, 22.87], [-0.02, 2.76, 23.79], [2.03, 9.32, 23.98], [2.1, 0.95, 23.91], [0.03, 8.65, 23.97], [-1.74, 9.17, 24.0], [3.87, 9.62, 24.02], [5.64, 0.96, 24.07], [1.74, 3.11, 24.21], [5.69, 2.85, 24.28], [6.07, 4.9, 24.53], [1.6, 5.02, 24.42], [3.86, 3.2, 24.59], [2.25, 7.97, 25.53], [-2.33, 7.84, 25.4], [0.16, 0.14, 25.95], [1.7, 10.61, 25.37], [-1.6, 10.51, 25.4], [1.98, 0.44, 25.68], [5.72, 0.41, 26.2], [1.71, 2.42, 26.01], [3.79, 5.74, 25.74], [-1.89, 6.09, 26.0], [-0.03, 6.42, 26.05], [6.02, 2.34, 26.19], [1.93, 6.2, 26.02], [3.8, 0.64, 26.48], [3.88, 9.57, 26.94], [5.6, 5.45, 27.72], [1.98, 5.67, 27.78], [3.82, 3.37, 27.28], [2.31, 11.84, 27.9], [7.1, 1.9, 39.56], [5.16, 1.9, 37.65], [7.09, 1.9, 35.68], [5.15, 1.89, 33.74], [7.09, 1.9, 31.78], [5.13, 1.94, 29.95], [5.16, 7.89, 39.56], [3.22, 7.89, 37.65], [5.16, 7.89, 35.68], [3.24, 7.89, 33.71], [5.18, 7.83, 31.68], [3.2, 7.95, 29.77], [-0.65, 5.89, 39.56], [5.16, 5.89, 37.65], [-0.65, 5.9, 35.68], [5.19, 5.92, 33.71], [-0.57, 5.93, 31.64], [5.15, 6.05, 29.63], [1.29, 3.9, 39.56], [-0.65, 3.9, 37.65], [1.28, 3.9, 35.68], [-0.65, 3.92, 33.74], [1.24, 3.94, 31.82], [-0.64, 3.86, 29.84], [3.22, 1.9, 39.56], [1.28, 1.9, 37.65], [3.22, 1.9, 35.68], [1.27, 1.89, 33.74], [3.19, 1.86, 31.83], [1.31, 1.95, 29.84], [-2.59, 11.88, 39.56], [3.22, 11.88, 37.65], [-2.59, 11.88, 35.68], [3.21, 11.86, 33.71], [-2.7, 11.88, 31.68], [3.29, 11.94, 29.68], [-0.65, 9.88, 39.56], [-2.59, 9.88, 37.65], [-0.65, 9.89, 35.68], [-2.6, 9.87, 33.69], [-0.67, 9.9, 31.75], [-2.57, 9.89, 29.82], [1.29, 7.89, 39.56], [-0.65, 7.89, 37.65], [1.28, 7.89, 35.68], [-0.65, 7.9, 33.69], [1.29, 7.89, 31.7], [-0.64, 7.97, 29.74], [3.22, 5.89, 39.56], [1.28, 5.89, 37.65], [3.22, 5.9, 35.68], [1.3, 5.93, 33.72], [3.25, 5.95, 31.75], [1.22, 5.93, 29.65], [5.16, 3.9, 39.56], [3.22, 3.9, 37.65], [5.16, 3.9, 35.68], [3.23, 3.91, 33.72], [5.22, 3.97, 31.8], [3.21, 3.91, 30.07], [1.29, 11.88, 39.56], [-0.65, 11.88, 37.65], [1.28, 11.88, 35.68], [-0.69, 11.85, 33.72], [1.29, 11.86, 31.76], [-0.69, 11.92, 29.84], [3.22, 9.88, 39.56], [1.28, 9.88, 37.65], [3.22, 9.89, 35.68], [1.28, 9.88, 33.72], [3.2, 9.87, 31.73], [1.24, 9.89, 29.82]], "relaxed_positions_A": [[5.54, 0.83, 6.52], [3.91, 8.93, 6.96], [2.1, 7.1, 6.82], [-2.1, 6.92, 6.73], [3.98, 2.82, 7.46], [-3.7, 11.83, 7.71], [1.88, 6.39, 8.44], [-1.73, 10.06, 8.26], [-0.01, 6.03, 8.47], [-1.94, 6.27, 8.37], [3.92, 6.63, 8.79], [1.82, 10.15, 8.12], [1.92, 0.05, 8.64], [6.02, 0.12, 8.06], [6.1, 1.84, 9.02], [1.6, 1.94, 8.94], [3.72, 0.36, 8.33], [2.3, 4.54, 8.83], [5.49, 4.42, 8.73], [3.92, 9.24, 9.69], [1.68, 7.6, 9.94], [-1.62, 7.48, 9.97], [-1.95, 9.36, 10.05], [1.86, 9.67, 10.06], [-2.11, 11.52, 10.41], [3.87, 2.82, 10.29], [6.01, 3.24, 10.31], [0.01, 3.8, 10.37], [2.16, 11.52, 10.28], [2.04, 3.26, 10.33], [0.01, 9.77, 10.46], [3.85, 6.77, 11.49], [6.07, 2.05, 11.88], [1.71, 2.06, 11.87], [3.93, 0.36, 11.95], [-2.39, 9.37, 11.93], [2.42, 9.41, 11.94], [0.0, 6.32, 11.94], [5.56, 4.56, 11.85], [2.2, 4.58, 11.88], [0.0, 0.07, 12.45], [-0.0, 8.93, 13.33], [5.94, 3.41, 13.43], [2.19, 7.16, 13.44], [3.88, 2.87, 13.45], [2.09, 3.34, 13.46], [-0.01, 3.86, 13.46], [-2.19, 7.15, 13.47], [1.79, 9.16, 13.74], [-2.06, 9.17, 13.81], [-1.65, 11.09, 14.05], [1.65, 11.1, 14.05], [3.88, 9.41, 14.19], [6.25, 1.83, 14.53], [1.46, 1.83, 14.53], [0.01, 6.22, 14.87], [5.52, 4.54, 15.01], [2.23, 4.54, 15.01], [1.81, 6.47, 15.25], [-2.09, 6.48, 15.32], [1.68, 8.48, 15.59], [3.87, 11.77, 15.6], [2.09, 0.32, 15.6], [3.88, 0.79, 15.6], [-1.69, 8.47, 15.62], [5.94, 0.26, 15.63], [3.87, 6.7, 15.73], [0.0, 3.59, 16.6], [-1.68, 10.99, 17.08], [1.69, 10.97, 17.1], [3.87, 9.27, 17.13], [1.5, 6.25, 17.16], [-1.46, 6.25, 17.16], [3.87, 3.24, 17.19], [1.69, 1.54, 17.21], [6.06, 1.52, 17.24], [0.0, 8.92, 17.71], [3.87, 5.81, 18.59], [2.06, 0.28, 18.69], [6.06, 4.04, 18.7], [3.88, 11.72, 18.71], [5.96, 0.21, 18.71], [3.87, 0.73, 18.72], [1.68, 4.02, 18.72], [5.66, 6.03, 19.0], [1.81, 6.04, 19.07], [2.23, 7.97, 19.3], [-2.23, 7.97, 19.31], [0.01, 6.28, 19.45], [-1.5, 10.68, 19.79], [1.46, 10.68, 19.79], [3.88, 3.1, 20.12], [1.65, 1.41, 20.27], [6.1, 1.41, 20.27], [5.69, 3.34, 20.51], [1.79, 3.35, 20.58], [5.56, 5.36, 20.85], [-0.01, 8.65, 20.86], [2.09, 9.17, 20.86], [3.88, 9.63, 20.86], [2.19, 5.34, 20.88], [-1.81, 9.1, 20.89], [-0.0, 3.57, 20.99], [3.87, 0.46, 21.86], [2.2, 7.93, 22.41], [-2.18, 7.89, 22.43], [-0.01, 6.19, 22.36], [5.37, 3.17, 22.39], [2.42, 3.12, 22.4], [-0.02, 0.14, 22.41], [1.69, 10.46, 22.44], [-1.69, 10.41, 22.47], [3.89, 5.75, 22.91], [-0.03, 2.76, 23.79], [2.02, 9.3, 23.99], [2.12, 0.95, 23.92], [0.02, 8.65, 23.95], [-1.75, 9.16, 24.01], [3.86, 9.64, 24.0], [5.61, 0.96, 24.04], [1.74, 3.08, 24.22], [5.68, 2.84, 24.3], [6.06, 4.89, 24.54], [1.6, 5.0, 24.43], [3.85, 3.21, 24.6], [2.25, 7.96, 25.49], [-2.36, 7.85, 25.36], [0.15, 0.13, 25.86], [1.69, 10.6, 25.35], [-1.61, 10.51, 25.39], [1.98, 0.43, 25.69], [5.72, 0.39, 26.2], [1.7, 2.4, 26.01], [3.78, 5.76, 25.78], [-1.91, 6.09, 26.01], [-0.05, 6.48, 26.01], [6.01, 2.34, 26.18], [1.89, 6.18, 26.03], [3.8, 0.63, 26.47], [3.87, 9.56, 26.96], [5.64, 5.4, 27.71], [1.86, 5.5, 27.72], [3.8, 3.37, 27.3], [2.36, 11.83, 27.86], [7.11, 1.88, 39.56], [5.18, 1.88, 37.65], [7.11, 1.88, 35.68], [5.17, 1.87, 33.74], [7.12, 1.87, 31.81], [5.16, 1.91, 29.97], [5.18, 7.86, 39.56], [3.24, 7.86, 37.65], [5.18, 7.86, 35.68], [3.25, 7.86, 33.71], [5.2, 7.82, 31.71], [3.23, 7.92, 29.8], [-0.63, 5.87, 39.56], [5.18, 5.87, 37.65], [-0.64, 5.87, 35.68], [5.21, 5.89, 33.74], [-0.58, 5.9, 31.68], [5.17, 6.03, 29.62], [1.3, 3.87, 39.56], [-0.63, 3.87, 37.65], [1.3, 3.87, 35.68], [-0.63, 3.9, 33.75], [1.27, 3.92, 31.84], [-0.6, 3.84, 29.89], [3.24, 1.88, 39.56], [1.3, 1.88, 37.65], [3.24, 1.88, 35.68], [1.29, 1.86, 33.75], [3.22, 1.84, 31.86], [1.34, 1.92, 29.87], [-2.57, 11.85, 39.56], [3.24, 11.85, 37.65], [-2.57, 11.85, 35.68], [3.23, 11.83, 33.73], [-2.66, 11.85, 31.73], [3.32, 11.92, 29.68], [-0.63, 9.86, 39.56], [-2.57, 9.86, 37.65], [-0.64, 9.86, 35.68], [-2.59, 9.84, 33.7], [-0.64, 9.87, 31.78], [-2.55, 9.87, 29.84], [1.3, 7.86, 39.56], [-0.63, 7.86, 37.65], [1.3, 7.86, 35.68], [-0.63, 7.86, 33.7], [1.32, 7.84, 31.73], [-0.62, 7.93, 29.79], [3.24, 5.87, 39.56], [1.3, 5.87, 37.65], [3.24, 5.87, 35.68], [1.31, 5.9, 33.74], [3.27, 5.92, 31.75], [1.26, 5.91, 29.64], [5.18, 3.87, 39.56], [3.24, 3.87, 37.65], [5.18, 3.87, 35.68], [3.25, 3.89, 33.72], [5.24, 3.95, 31.82], [3.24, 3.88, 30.1], [1.3, 11.85, 39.56], [-0.63, 11.85, 37.65], [1.3, 11.85, 35.68], [-0.66, 11.83, 33.73], [1.31, 11.84, 31.77], [-0.65, 11.88, 29.87], [3.24, 9.86, 39.56], [1.3, 9.86, 37.65], [3.24, 9.86, 35.68], [1.3, 9.84, 33.72], [3.23, 9.86, 31.74], [1.27, 9.86, 29.85]], "largest_force_eV_per_A": 0.036}, "notes_on_the_results": {"warnings": ["BaNb₂O₆'s bare levels, and so the dipole, are those of its partly filled plane, and may be far from a real surface's. So may the line-up, where the crystals hardly bond."]}, "run_times": ["structure search with the learned potential PET-MAD and D3 (216 atoms): 690 s on 16 vCPUs (AMD EPYC).", "r²SCAN+rVV10 potentials and edges of a bulk crystal in our DFT code (36 atoms): 14 s on 16 vCPUs (AMD EPYC).", "HSE06 band edges of a bulk crystal in our DFT code (36 atoms): 18 s on 60 vCPUs (AMD EPYC).", "r²SCAN+rVV10 relaxation of a slab in our DFT code, 3 runs (72 to 216 atoms): 75 to 843 s each on 16 vCPUs (AMD EPYC).", "r²SCAN+rVV10 single point of a slab in our DFT code (216 atoms): 364 s on 60 vCPUs (AMD EPYC).", "r²SCAN+rVV10 single point of a slab in our DFT code, 2 runs (72 to 144 atoms): 101 to 241 s each on 16 vCPUs (AMD EPYC)."]}